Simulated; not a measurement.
{"subject": "Diffusion of O as an interstitial along the coincidence interface of Si-terminated NiSi2(111) with Ta-terminated WC-type TaN(0001)", "series": ["Interstitials diffusing along the coincidence interface of Si-terminated NiSi2(111) with Ta-terminated WC-type TaN(0001), in which the moving element changes", "Diffusion of O as an interstitial along interfaces of NiSi2 (fluorite), in which the liner or cap changes"], "method": "Plane-wave PAW r²SCAN, at a cutoff of 540 eV, with no spin–orbit coupling, zero-point energy, tunnelling or entropy. The periodic cell has 189 sites and one defect, 10.1 Å from its images. Its size is fixed, as are the atoms at its second interface, 16.1 Å away through the NiSi2 and 10.9 Å on the other side. The perfect crystal's cell has 96 sites, and meshes that are about as dense. A learned potential proposed the defect's forms and the hops between them, some of several atoms at once, from 4.5 Å into the NiSi2, where heights are negative, to 1.0 Å beyond the interface. The guest wasn't tried on the sites of the TaN or inside that, where it may lie lower. An optimiser of ours then relaxed on r²SCAN's forces the forms that might be lowest, and the forms and saddles of the lowest routes, aiming at 0.03 eV/Å, on 4 k-points and with a Gaussian smearing of 0.25 eV. Those runs had no spin. Hops in which atoms pass from site to site in a ring round the cell, or that take an antisite about half its width from the rest of the defect, were left out. Each relaxed hop was traced from end to end, in steps that move no atom by more than about 1 Å, so a short one may have no points but its ends and its top. No frequencies were calculated. Each energy is a single point on 24 k-points, with a search for lower electronic states, extrapolated from a smearing of 0.15 eV. There the program solves a few k-points and interpolates to the rest, and the search's trials take a coarser mesh. The other methods are such single points on r²SCAN's deciding structures, on 24 k-points, scaled to their own volume of NiSi2: PBEsol (510 eV, lengths × 1.0007) and RPBE (510 eV, lengths × 1.0174). Lengths, charges and moments are r²SCAN's. A route is a chain of hops that carries O on without end, at least partly along the named direction, and its migration barrier is its highest point over that defect's lowest form. Each migration barrier counts from the lowest state in its own cell, so where the interface binds the mover it can have a higher one than the crystal and still carry more.", "known_errors": "In random cases without a gap, a second search, twice as hard and on another potential, changed the easiest direction's value by 0.03 eV on average (2% of the mean value), and by over 0.1 eV in 4 of 32, and the other direction's by 0.02 eV on average (1% of the mean value), and by over 0.1 eV in 3 of 32. In tests, mostly of metals' grain boundaries, a new search in a cell of about twice the area changed the easiest direction's value by 0.15 eV on average (8% of the mean value), and by over 0.1 eV in 7 of 12, and the other direction's by 0.13 eV on average (6% of the mean value), and by over 0.1 eV in 3 of 11. One ordered boundary or interface at 0 K isn't a real one, which is more disordered and has many routes. ", "lab_check": "This sort missed its lab check, of activation energies along wires' interfaces. Differences between liners or caps were off by 0.39 eV, or 128% of their measured size. Real liners and caps are often amorphous, and ours are crystals.", "clean_interface": {"method": "r²SCAN", "surface_cells_of_wire_and_partner": [7, 12], "angle_between_their_shortest_lattice_vectors_deg": 10.9, "wire_strain_percent": 0, "partner_principal_strains_percent": [-1.0, -1.0], "wire_thickness_A": 16.1, "partner_thickness_A": 10.9, "wire_atoms_in_a_full_layer": 21, "wire_atoms_added_at_the_interface": 0, "wires_outer_layers": [{"atoms": 21, "spacing_from_the_partners_first_layer_A": 2.84}], "pairs_across_the_interface": {"Ni-N": {"shortest_A": 4.12}, "Ni-Ta": {"shortest_A": 3.01, "within_3.53_A": {"pairs_per_nm2": 13.7, "mean_A": 3.1}}, "Si-N": {"shortest_A": 3.57}, "Si-Ta": {"shortest_A": 2.47, "within_3.37_A": {"pairs_per_nm2": 30.7, "mean_A": 2.84}}}, "a_layer_of_the_wire": "It has 3 planes, over which its values are means. The outermost plane is 2.12 Å from the partner's first layer.", "work_of_separation_J_m2": 3.55, "work_of_adhesion_against_a_perfect_face_J_m2": 3.55, "work_of_parting_one_layer_within_the_wire_J_m2": 2.13, "found_by": "learned potentials' searches over translations and the number of the wire's formula units, with the lowest forms relaxed in r²SCAN. The orientation and termination were chosen, and the interface was kept sharp."}, "in_the_perfect_crystal": [{"defect": "O as an interstitial", "searched": {"PET-MAD": {"starts": 23, "forms": 2, "paths": 24}, "r²SCAN": {"forms": 1, "paths": 3}}, "forms": [{"form": "A", "O": {"neighbours_A": {"Si": [1.67, 1.67], "Ni": [1.9]}, "next_atom_beyond_those_A": 2.6, "Voronoi_volume_A3": 11.4, "Bader_charge_e": -1.66}, "over_the_lowest_form_eV": {"r²SCAN": 0.0}}], "main_hops": [{"hop": 1, "between_forms": ["A", "A"], "atoms_that_move_A": [["Si", 0.81], ["Si", 0.81]], "Si_at_the_top": {"neighbours_A": {"O": [1.63]}, "next_atom_beyond_those_A": 2.22, "Voronoi_volume_A3": 11.8, "Bader_charge_e": 1.18}, "top_over_its_two_ends_eV": {"r²SCAN": [0.53, 0.53]}, "top_over_the_lowest_form_eV": {"r²SCAN": 0.53}}, {"hop": 2, "between_forms": ["A", "A"], "atoms_that_move_A": [["O", 1.56]], "O_at_the_top": {"neighbours_A": {"Si": [1.69, 1.96, 1.97], "Ni": [1.99]}, "next_atom_beyond_those_A": 2.67, "Voronoi_volume_A3": 10.3, "Bader_charge_e": -1.67}, "top_over_its_two_ends_eV": {"r²SCAN": [0.96, 0.96]}, "top_over_the_lowest_form_eV": {"r²SCAN": 0.96}}], "lowest_route_in_any_direction": {"hops_in_a_repeat": 5, "repeat_A": 3.8, "highest_hop": 2, "migration_barrier_eV": {"r²SCAN": 0.96, "PBEsol": 0.74, "RPBE": 0.84}}}], "at_the_interface": [{"defect": "O as an interstitial", "searched": {"PET-MAD": {"starts": 107, "forms": 47, "paths": 533}, "r²SCAN": {"forms": 18, "paths": 15, "further_tops_looked_at": 3}}, "forms": [{"form": "A", "O": {"height_A": -0.01, "neighbours_A": {"Ta": [2.02, 2.02, 2.03], "Ni": [2.2]}, "next_atom_beyond_those_A": 2.6, "Voronoi_volume_A3": 11.2, "Bader_charge_e": -1.25}, "over_the_lowest_form_eV": {"r²SCAN": 0.0}}, {"form": "B", "O": {"height_A": -1.21, "neighbours_A": {"Si": [1.72, 1.75], "Ni": [2.02]}, "next_atom_beyond_those_A": 2.36, "Voronoi_volume_A3": 12.3, "Bader_charge_e": -1.64}, "atoms_between_sites": ["Ni", "O", "Si"], "over_the_lowest_form_eV": {"r²SCAN": 0.85}}, {"form": "C", "O": {"height_A": 0.01, "neighbours_A": {"Ta": [2.03, 2.03, 2.03], "Ni": [2.03]}, "next_atom_beyond_those_A": 2.58, "Voronoi_volume_A3": 10.7, "Bader_charge_e": -1.29}, "over_the_lowest_form_eV": {"r²SCAN": 1.04}}, {"form": "D", "O": {"height_A": -2.64, "neighbours_A": {"Si": [1.7, 1.76], "Ni": [1.98]}, "next_atom_beyond_those_A": 2.79, "Voronoi_volume_A3": 12.5, "Bader_charge_e": -1.63}, "over_the_lowest_form_eV": {"r²SCAN": 1.39}}, {"form": "E", "O": {"height_A": 0.03, "neighbours_A": {"Si": [1.68], "Ta": [2.03, 2.08, 2.12]}, "next_atom_beyond_those_A": 2.78, "Voronoi_volume_A3": 11.6, "Bader_charge_e": -1.62}, "over_the_lowest_form_eV": {"r²SCAN": 1.43}}, {"form": "F", "O": {"height_A": 0.24, "neighbours_A": {"Si": [1.87], "Ta": [1.96, 2.02, 2.09]}, "next_atom_beyond_those_A": 2.79, "Voronoi_volume_A3": 10.9, "Bader_charge_e": -1.49}, "over_the_lowest_form_eV": {"r²SCAN": 1.53}}], "main_hops": [{"hop": 1, "between_forms": ["B", "A"], "atoms_that_move_A": [["O", 2.16]], "O_at_the_top": {"height_A": -0.72, "neighbours_A": {"Si": [1.71], "Ni": [1.98], "Ta": [2.03]}, "next_atom_beyond_those_A": 2.34, "Voronoi_volume_A3": 11.5, "Bader_charge_e": -1.48}, "top_over_its_two_ends_eV": {"r²SCAN": [0.85, 1.7]}, "top_over_the_lowest_form_eV": {"r²SCAN": 1.7}}, {"hop": 2, "between_forms": ["F", "A"], "atoms_that_move_A": [["O", 1.55], ["Si", 1.16]], "O_at_the_top": {"height_A": 0.23, "neighbours_A": {"Ta": [1.9, 1.95], "Si": [2.1]}, "next_atom_beyond_those_A": 2.51, "Voronoi_volume_A3": 11.6, "Bader_charge_e": -1.32}, "top_over_its_two_ends_eV": {"r²SCAN": [0.26, 1.78]}, "top_over_the_lowest_form_eV": {"r²SCAN": 1.78}}, {"hop": 3, "between_forms": ["D", "B"], "atoms_that_move_A": [["O", 1.68]], "O_at_the_top": {"height_A": -2.47, "neighbours_A": {"Si": [1.65]}, "next_atom_beyond_those_A": 1.99, "Voronoi_volume_A3": 13.2, "Bader_charge_e": -1.46}, "top_over_its_two_ends_eV": {"r²SCAN": [0.42, 0.95]}, "top_over_the_lowest_form_eV": {"r²SCAN": 1.81}}, {"hop": 4, "between_forms": ["E", "C"], "atoms_that_move_A": [["O", 1.71]], "O_at_the_top": {"height_A": -0.34, "neighbours_A": {"Si": [1.72], "Ta": [2.07, 2.16], "Ni": [2.11]}, "next_atom_beyond_those_A": 2.64, "Voronoi_volume_A3": 11.3, "Bader_charge_e": -1.52}, "top_over_its_two_ends_eV": {"r²SCAN": [0.4, 0.79]}, "top_over_the_lowest_form_eV": {"r²SCAN": 1.83}}], "lowest_route_along_[-101]": {"hops_in_a_repeat": 10, "repeat_A": {"[-101]": 9.52, "[1-21]": 3.3}, "highest_hop": 4, "migration_barrier_eV": {"r²SCAN": 1.83, "PBEsol": 1.8, "RPBE": 1.74}}, "lowest_route_along_[1-21]": {"hops_in_a_repeat": 10, "repeat_A": {"[-101]": 9.52, "[1-21]": 3.3}, "highest_hop": 4, "migration_barrier_eV": {"r²SCAN": 1.83, "PBEsol": 1.8, "RPBE": 1.74}}}], "result": {"in the perfect crystal": {"migration_barrier_eV": {"r²SCAN": 0.96, "PBEsol": 0.74, "RPBE": 0.84}}, "along [-101]": {"migration_barrier_eV": {"r²SCAN": 1.83, "PBEsol": 1.8, "RPBE": 1.74}}, "along [1-21]": {"migration_barrier_eV": {"r²SCAN": 1.83, "PBEsol": 1.8, "RPBE": 1.74}}, "segregation_energy_eV_negative_if_bound": {"r²SCAN": -1.94, "PBEsol": -2.02, "RPBE": -1.87}, "easiest_top_over_the_lowest_state_in_the_perfect_crystal_eV": {"r²SCAN": -0.11, "PBEsol": -0.23, "RPBE": -0.13}, "easiest_direction_less_the_perfect_crystal_eV": {"r²SCAN": 0.87, "PBEsol": 1.05, "RPBE": 0.91}, "agreement": "The methods agree on the sign. In r²SCAN, PBEsol and RPBE the migration barrier is higher along the interface. They span 0.18 eV, or 17% of the largest.", "with_the_segregation_energy_counted": {"about": "That difference plus the segregation energy is the change in the activation energy of the flux that this defect carries, while it's dilute and in equilibrium with the perfect crystal. A strongly bound one soon fills its sites, and then gains less. Another defect may carry more.", "easiest_direction_less_the_perfect_crystal_eV": {"r²SCAN": -1.07, "PBEsol": -0.97, "RPBE": -0.97}, "agreement": "The methods agree on the sign. In r²SCAN, PBEsol and RPBE that flux has a lower activation energy along the interface. They span 0.10 eV, or 9% of the largest."}, "log10_rates": {"about": "The common logarithm of (kT/h) exp(−E/kT), per second, with that migration barrier as E. The prefactor is assumed, and entropies and correlation are left out, so it may be off by a few powers of ten. It's for a defect that is already there.", "at_100_C": {"easiest direction": {"r²SCAN": -11.8, "PBEsol": -11.4, "RPBE": -10.6, "spread": 1.2}, "perfect crystal": {"r²SCAN": -0.1, "PBEsol": 2.9, "RPBE": 1.5, "spread": 3.0}}, "at_400_C": {"easiest direction": {"r²SCAN": -0.6, "PBEsol": -0.3, "RPBE": 0.1, "spread": 0.7}, "perfect crystal": {"r²SCAN": 6.0, "PBEsol": 7.6, "RPBE": 6.9, "spread": 1.6}}}}, "structures": {"of": "O as an interstitial, at the interface, relaxed in r²SCAN", "cell_A": [[9.52, 3.2978, 0.0], [-7.616, 6.5957, 0.0], [0.0, 0.0, 26.9676]], "interface_at_z_A": 13.48, "symbols": "Si Si Si Si Si Si Si Ni Ni Ni Ni Ni Ni Ni Si Si Si Si Si Si Si N N N N N N N N N N N N Ta Ta Ta Ta Ta Ta Ta Ta Ta Ta Ta Ta Si Si Si Si Si Si Si Ni Ni Ni Ni Ni Ni Ni Si Si Si Si Si Si Si Si Si Si Si Si Si Si Ni Ni Ni Ni Ni Ni Ni Si Si Si Si Si Si Si Si Si Si Si Si Si Si Ni Ni Ni Ni Ni Ni Ni Si Si Si Si Si Si Si Si Si Si Si Si Si Si Ni Ni Ni Ni Ni Ni Ni Si Si Si Si Si Si Si Ta Ta Ta Ta Ta Ta Ta Ta Ta Ta Ta Ta N N N N N N N N N N N N Ta Ta Ta Ta Ta Ta Ta Ta Ta Ta Ta Ta N N N N N N N N N N N N Ta Ta Ta Ta Ta Ta Ta Ta Ta Ta Ta Ta O", "lowest_form_A": [[-7.61, 6.6, 25.38], [-1.95, 3.1, 25.42], [-3.95, 6.74, 25.42], [2.03, 3.43, 25.39], [0.2, 6.65, 25.42], [5.54, 3.34, 25.39], [3.86, 6.42, 25.39], [0.0, 8.83, 26.05], [5.7, 5.43, 26.37], [-5.74, 5.48, 26.05], [0.04, 2.18, 26.05], [-1.9, 5.5, 25.77], [3.76, 2.24, 26.37], [1.97, 5.52, 26.37], [7.63, 4.37, 26.93], [-3.8, 4.42, 26.81], [1.88, 1.1, 26.93], [-0.02, 4.39, 26.81], [-1.89, 7.68, 26.81], [3.81, 4.4, 0.14], [1.92, 7.72, 26.93], [3.81, 4.4, 21.87], [0.02, 7.69, 21.76], [0.96, 4.91, 21.77], [1.92, 2.19, 21.81], [4.79, 1.67, 21.77], [-1.9, 5.5, 21.66], [-0.96, 2.73, 21.76], [-4.76, 6.06, 21.76], [5.68, 6.61, 21.77], [6.66, 3.87, 21.81], [-7.61, 6.6, 21.84], [2.84, 7.13, 21.81], [5.39, 5.03, 23.35], [1.53, 8.22, 23.31], [2.47, 5.45, 23.35], [3.57, 2.71, 23.35], [6.4, 2.23, 23.23], [-0.36, 5.99, 23.13], [0.64, 3.23, 23.23], [-3.1, 6.58, 23.13], [-2.24, 3.91, 23.13], [-1.26, 1.16, 23.31], [-5.98, 7.11, 23.31], [4.39, 7.72, 23.23], [-5.72, 5.48, 1.44], [-0.0, 2.17, 1.44], [-1.91, 5.48, 1.29], [3.8, 2.19, 1.62], [1.92, 5.46, 1.63], [0.0, 8.77, 1.44], [5.7, 5.46, 1.63], [1.9, 7.7, 2.3], [7.65, 4.35, 2.3], [-3.8, 4.42, 2.22], [1.87, 1.05, 2.3], [-0.05, 4.35, 2.23], [-1.87, 7.64, 2.24], [3.8, 4.36, 2.44], [-7.62, 6.56, 3.11], [-1.93, 3.27, 3.05], [-3.8, 6.58, 3.04], [1.87, 3.26, 3.06], [0.01, 6.54, 3.04], [5.73, 3.24, 3.06], [3.82, 6.6, 3.05], [-3.82, 4.39, 4.57], [1.88, 1.04, 4.62], [-0.05, 4.32, 4.58], [-1.88, 7.62, 4.59], [3.8, 4.34, 4.69], [1.9, 7.65, 4.62], [7.62, 4.34, 4.62], [3.82, 6.56, 5.36], [-7.62, 6.53, 5.45], [-1.97, 3.24, 5.38], [-3.8, 6.58, 5.38], [1.87, 3.24, 5.37], [0.01, 6.5, 5.38], [5.72, 3.23, 5.38], [-5.68, 5.43, 6.16], [-0.03, 2.16, 6.13], [-1.92, 5.44, 6.18], [3.79, 2.16, 6.18], [1.92, 5.43, 6.18], [-0.02, 8.7, 6.15], [5.68, 5.42, 6.2], [-1.95, 3.24, 7.74], [-3.8, 6.52, 7.74], [1.88, 3.24, 7.71], [-0.02, 6.47, 7.73], [5.68, 3.21, 7.72], [3.83, 6.51, 7.7], [-7.62, 6.5, 7.74], [5.66, 5.39, 8.54], [-5.68, 5.36, 8.46], [-0.02, 2.16, 8.4], [-1.93, 5.42, 8.47], [3.79, 2.16, 8.51], [1.94, 5.41, 8.49], [-0.06, 8.68, 8.42], [-3.73, 4.3, 9.47], [1.88, 0.99, 9.13], [-0.04, 4.36, 9.37], [-1.96, 7.54, 9.41], [3.78, 4.32, 9.44], [1.87, 7.6, 9.2], [7.62, 4.33, 9.16], [0.03, 2.04, 10.69], [-1.77, 5.44, 12.41], [3.76, 2.1, 10.84], [1.9, 5.39, 10.85], [-0.07, 8.73, 10.68], [5.69, 5.38, 10.91], [-5.69, 5.26, 10.78], [7.66, 4.26, 11.39], [-3.82, 4.15, 11.89], [1.84, 0.84, 11.35], [0.19, 4.1, 11.61], [-2.07, 7.7, 11.76], [3.78, 4.28, 11.88], [1.84, 7.64, 11.45], [-1.66, 2.94, 12.38], [-4.13, 6.4, 12.38], [1.97, 2.8, 12.38], [-0.03, 7.35, 12.62], [5.82, 3.33, 12.4], [3.64, 6.55, 12.42], [-7.64, 6.51, 12.33], [5.35, 4.98, 14.52], [1.62, 8.25, 14.49], [2.55, 5.5, 14.59], [3.55, 2.79, 14.54], [-1.26, 8.78, 14.61], [-0.31, 6.01, 14.68], [0.6, 3.3, 14.57], [-3.12, 6.66, 14.63], [-2.28, 3.88, 14.61], [8.2, 4.4, 14.44], [1.63, 0.6, 14.41], [-5.04, 4.43, 14.57], [3.82, 4.41, 16.03], [0.03, 7.7, 16.04], [0.97, 4.94, 16.07], [1.91, 2.22, 15.97], [4.76, 1.68, 16.07], [-1.91, 5.51, 16.08], [-0.97, 2.74, 16.0], [-4.76, 6.09, 16.0], [5.69, 6.61, 16.04], [6.65, 3.87, 15.99], [-7.61, 6.61, 15.93], [2.88, 7.14, 16.01], [5.4, 4.95, 17.46], [1.6, 8.26, 17.44], [2.55, 5.5, 17.48], [3.49, 2.76, 17.46], [-1.26, 8.81, 17.47], [-0.31, 6.05, 17.48], [0.64, 3.29, 17.46], [-3.18, 6.61, 17.47], [-2.22, 3.85, 17.46], [8.25, 4.4, 17.42], [1.58, 0.56, 17.42], [-5.08, 4.41, 17.46], [3.81, 4.4, 18.92], [0.02, 7.71, 18.9], [0.97, 4.94, 18.91], [1.91, 2.2, 18.9], [4.76, 1.67, 18.91], [-1.9, 5.5, 18.89], [-0.95, 2.74, 18.89], [-4.77, 6.06, 18.89], [5.7, 6.6, 18.9], [6.67, 3.86, 18.9], [-7.61, 6.6, 18.89], [2.86, 7.15, 18.91], [5.39, 4.95, 20.38], [1.6, 8.25, 20.36], [2.54, 5.49, 20.38], [3.5, 2.76, 20.38], [6.36, 2.21, 20.35], [-0.3, 6.05, 20.32], [0.64, 3.28, 20.35], [-3.18, 6.61, 20.32], [-2.23, 3.84, 20.32], [8.25, 4.39, 20.36], [1.59, 0.56, 20.36], [4.43, 7.7, 20.35], [0.96, 4.96, 13.48]], "top_of_the_easiest_route_A": [[-7.61, 6.6, 25.38], [-1.95, 3.1, 25.42], [-3.95, 6.74, 25.42], [2.03, 3.43, 25.39], [0.2, 6.65, 25.42], [5.54, 3.34, 25.39], [3.86, 6.42, 25.39], [0.0, 8.83, 26.05], [5.7, 5.43, 26.37], [-5.74, 5.48, 26.05], [0.04, 2.18, 26.05], [-1.9, 5.5, 25.77], [3.76, 2.24, 26.37], [1.97, 5.52, 26.37], [7.63, 4.37, 26.93], [-3.8, 4.42, 26.81], [1.88, 1.1, 26.93], [-0.02, 4.39, 26.81], [-1.89, 7.68, 26.81], [3.81, 4.4, 0.14], [1.92, 7.72, 26.93], [3.81, 4.4, 21.87], [0.02, 7.69, 21.76], [0.96, 4.91, 21.77], [1.92, 2.19, 21.81], [4.79, 1.67, 21.77], [-1.9, 5.5, 21.66], [-0.96, 2.73, 21.76], [-4.76, 6.06, 21.76], [5.68, 6.61, 21.77], [6.66, 3.87, 21.81], [-7.61, 6.6, 21.84], [2.84, 7.13, 21.81], [5.39, 5.03, 23.35], [1.53, 8.22, 23.31], [2.47, 5.45, 23.35], [3.57, 2.71, 23.35], [6.4, 2.23, 23.23], [-0.36, 5.99, 23.13], [0.64, 3.23, 23.23], [-3.1, 6.58, 23.13], [-2.24, 3.91, 23.13], [-1.26, 1.16, 23.31], [-5.98, 7.11, 23.31], [4.39, 7.72, 23.23], [-5.71, 5.5, 1.43], [0.0, 2.19, 1.43], [-1.9, 5.49, 1.29], [3.81, 2.22, 1.62], [1.93, 5.49, 1.62], [0.01, 8.79, 1.43], [5.71, 5.47, 1.62], [1.91, 7.73, 2.29], [7.66, 4.37, 2.29], [-3.79, 4.44, 2.22], [1.88, 1.08, 2.29], [-0.04, 4.37, 2.22], [-1.86, 7.66, 2.22], [3.82, 4.39, 2.44], [-7.6, 6.59, 3.1], [-1.91, 3.29, 3.02], [-3.79, 6.61, 3.02], [1.88, 3.29, 3.05], [0.02, 6.57, 3.02], [5.74, 3.27, 3.05], [3.82, 6.63, 3.05], [-3.79, 4.42, 4.56], [1.91, 1.09, 4.61], [-0.01, 4.37, 4.56], [-1.86, 7.67, 4.56], [3.82, 4.4, 4.69], [1.92, 7.71, 4.61], [7.65, 4.38, 4.61], [3.83, 6.62, 5.36], [-7.59, 6.59, 5.45], [-1.92, 3.29, 5.34], [-3.77, 6.62, 5.34], [1.9, 3.29, 5.36], [0.03, 6.55, 5.34], [5.74, 3.28, 5.36], [-5.65, 5.5, 6.15], [0.0, 2.22, 6.14], [-1.89, 5.48, 6.14], [3.82, 2.2, 6.14], [1.93, 5.49, 6.15], [0.01, 8.75, 6.11], [5.72, 5.49, 6.14], [-1.89, 3.31, 7.68], [-3.75, 6.58, 7.69], [1.92, 3.31, 7.7], [0.01, 6.55, 7.69], [5.72, 3.27, 7.69], [3.85, 6.59, 7.7], [-7.57, 6.59, 7.74], [5.72, 5.49, 8.45], [-5.62, 5.46, 8.45], [0.04, 2.26, 8.43], [-1.88, 5.47, 8.44], [3.83, 2.2, 8.44], [1.94, 5.48, 8.47], [-0.01, 8.75, 8.38], [-3.68, 4.39, 9.44], [1.93, 1.08, 9.16], [-0.04, 4.46, 9.41], [-1.91, 7.61, 9.35], [3.84, 4.38, 9.28], [1.94, 7.7, 9.14], [7.66, 4.39, 9.1], [0.07, 2.28, 10.74], [-1.87, 5.52, 12.46], [3.81, 2.17, 10.79], [1.87, 5.53, 10.82], [0.04, 8.77, 10.63], [5.71, 5.5, 10.79], [-5.61, 5.42, 10.77], [7.72, 4.4, 11.32], [-3.79, 4.28, 11.85], [1.85, 1.04, 11.38], [0.1, 4.43, 11.79], [-1.89, 7.76, 11.67], [3.69, 4.42, 11.54], [1.95, 7.78, 11.37], [-1.69, 3.03, 12.36], [-4.1, 6.61, 12.36], [1.92, 3.12, 12.38], [0.2, 6.89, 12.35], [6.34, 3.24, 12.45], [3.67, 6.6, 12.38], [-7.59, 6.59, 12.33], [5.4, 5.0, 14.64], [1.61, 8.2, 14.43], [2.52, 5.48, 14.56], [3.52, 2.76, 14.6], [-1.27, 8.72, 14.65], [-0.3, 5.98, 14.62], [0.6, 3.31, 14.58], [-3.14, 6.64, 14.64], [-2.28, 3.86, 14.63], [8.18, 4.38, 14.43], [1.61, 0.59, 14.43], [-5.04, 4.4, 14.58], [3.81, 4.4, 16.04], [0.02, 7.68, 16.02], [0.97, 4.93, 16.06], [1.9, 2.21, 16.0], [4.75, 1.67, 16.09], [-1.9, 5.5, 16.08], [-0.98, 2.73, 16.01], [-4.77, 6.08, 16.02], [5.69, 6.61, 16.09], [6.65, 3.84, 16.03], [-7.62, 6.59, 15.92], [2.87, 7.14, 15.99], [5.39, 4.95, 17.49], [1.6, 8.25, 17.43], [2.54, 5.5, 17.47], [3.48, 2.75, 17.48], [-1.26, 8.8, 17.48], [-0.31, 6.04, 17.47], [0.63, 3.28, 17.46], [-3.18, 6.6, 17.48], [-2.22, 3.84, 17.48], [8.25, 4.39, 17.43], [1.58, 0.55, 17.43], [-5.09, 4.41, 17.46], [3.8, 4.4, 18.93], [0.02, 7.7, 18.9], [0.96, 4.94, 18.91], [1.9, 2.19, 18.91], [4.76, 1.66, 18.91], [-1.9, 5.5, 18.89], [-0.95, 2.73, 18.9], [-4.78, 6.05, 18.9], [5.7, 6.59, 18.91], [6.67, 3.85, 18.92], [-7.62, 6.59, 18.89], [2.85, 7.15, 18.91], [5.39, 4.95, 20.39], [1.59, 8.24, 20.36], [2.54, 5.49, 20.38], [3.5, 2.75, 20.39], [6.36, 2.21, 20.36], [-0.3, 6.04, 20.32], [0.64, 3.28, 20.35], [-3.18, 6.61, 20.32], [-2.23, 3.84, 20.32], [8.25, 4.39, 20.36], [1.58, 0.55, 20.36], [4.43, 7.7, 20.35], [-4.69, 0.38, 13.14]]}, "run_times": ["search for forms and paths on the learned potential PET-MAD (190 atoms): 7,184 s on 16 vCPUs (AMD EPYC).", "r²SCAN relaxations of forms, paths and saddles in the DFT code, 2 runs (190 atoms): 376 to 3,401 s each on 16 vCPUs (AMD EPYC, Intel Xeon Platinum 8124M).", "force constants on the learned potential PET-MAD, from which DFT's optimiser starts, 29 runs (190 atoms): 55 to 278 s each on 8 vCPUs (AMD EPYC, Intel Xeon).", "search for forms and paths on the learned potential PET-MAD, 16 runs (97 to 190 atoms): 2 to 4,547 s each on 8 vCPUs (AMD EPYC, Intel Xeon).", "r²SCAN relaxations of forms, paths and saddles in the DFT code, 31 runs (190 atoms): 14 to 199 s each on one H100.", "r²SCAN single point, with a search for lower electronic states, in the DFT code, 10 runs (190 atoms): 72 to 93 s each on one H100.", "PBEsol stresses of the perfect crystal, for its lattice, in the DFT code (3 atoms): 6 s on 16 vCPUs (AMD EPYC).", "PBEsol single point, with a search for lower electronic states, in the DFT code, 4 runs (189 to 190 atoms): 33 to 35 s each on one H100.", "RPBE stresses of the perfect crystal, for its lattice, in the DFT code (3 atoms): 6 s on 16 vCPUs (AMD EPYC).", "RPBE single point, with a search for lower electronic states, in the DFT code, 4 runs (189 to 190 atoms): 35 to 46 s each on one H100.", "r²SCAN single point, with a search for lower electronic states, in the DFT code (189 atoms): 1,235 s on 16 vCPUs (AMD EPYC).", "r²SCAN relaxations of forms, paths and saddles in the DFT code, 5 runs (97 atoms): 67 to 957 s each on 8 vCPUs (AMD EPYC, Intel Xeon).", "r²SCAN single point, with a search for lower electronic states, in the DFT code, 4 runs (96 to 97 atoms): 395 to 1,298 s each on 8 vCPUs (AMD EPYC, Intel Xeon).", "PBEsol single point, with a search for lower electronic states, in the DFT code, 3 runs (96 to 97 atoms): 288 to 506 s each on 8 vCPUs (AMD EPYC, Intel Xeon).", "RPBE single point, with a search for lower electronic states, in the DFT code, 3 runs (96 to 97 atoms): 302 to 872 s each on 8 vCPUs (AMD EPYC, AMD EPYC 9755, Intel Xeon)."]}